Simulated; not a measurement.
{"formula": "La3AuGeSe7", "space_group": "P6_3", "property": "phonon spectrum", "method": {"name": "harmonic phonons by finite displacements in r²SCAN+rVV10", "program": "The DFT code for the forces and phonopy 4.13 for the interpolation, with our own scripts for the force constants and sums", "known_error": "In our tests of r²SCAN on insulators without moments, the highest optical frequency at Γ, without any longitudinal shift, was typically 1.3% from the measured one (91 crystals) and the entropy at 298 K 1.2% (62), with nine in ten within about 6 and 4%, but one soft polar mode was 30% too low."}, "notes": ["The force constants are from frozen waves at 4 distinct wavevectors, on a superlattice that is at least 12 Å across.", "The LO–TO splitting is from Born charges and ε∞ found by perturbation theory with r²SCAN.", "The optical frequencies at Γ are without the shift of the longitudinal modes.", "The sums over the modes are given whether or not the crystal survives to each temperature, and leave out anharmonicity and thermal expansion.", "An instability between the calculated wavevectors could be missed, as could a weak one to a uniform strain.", "The Debye temperature is that of a Debye spectrum with the same mean frequency, and can lie far from the usual one, which rests on the sound waves.", "The dispersion's lines are in the reciprocal axes of the conventional cell, and run from Γ up to the wave that doubles the primitive cell. A point with * is interpolated, which is least sure for the lowest branches, and can make a real mode imaginary. At ζ = 0 the longitudinal modes have their shift for that direction.", "The values leave out spin–orbit coupling.", "The remaining notes are on the crystal's structure and ground state.", "The gap in r²SCAN+rVV10 is typically 20 to 30% too narrow, by our tests."], "values": {"has_imaginary_modes": false, "highest_frequency_cm-1": 303, "optical_frequencies_at_gamma_cm-1": [41, 49, 56, 56, 60, 60, 65, 65, 66, 66, 70, 76, 76, 76, 79, 85, 85, 88, 88, 88, 92, 92, 97, 97, 109, 114, 114, 115, 115, 118, 125, 125, 125, 126, 126, 127, 133, 133, 133, 134, 134, 139, 145, 145, 145, 146, 149, 151, 151, 164, 170, 170, 171, 174, 174, 179, 182, 192, 192, 192, 192, 204, 204, 262, 262, 271, 271, 295, 298], "highest_longitudinal_frequency_at_gamma_cm-1": 303, "frequencies_at_zone_boundary_cm-1": {"M": [32, 32, 37, 39, 50, 53, 56, 58, 61, 61, 62, 65, 67, 71, 73, 76, 77, 79, 81, 82, 84, 88, 92, 94, 98, 100, 101, 104, 110, 110, 112, 113, 117, 120, 120, 126, 127, 129, 130, 131, 131, 132, 135, 136, 138, 142, 144, 148, 151, 152, 153, 163, 167, 168, 169, 172, 181, 181, 183, 189, 191, 192, 192, 193, 205, 205, 262, 268, 272, 273, 296, 297], "A": [46, 46, 49, 49, 59, 59, 60, 60, 65, 65, 66, 66, 67, 67, 71, 71, 83, 83, 85, 85, 87, 87, 99, 99, 103, 103, 104, 104, 109, 109, 112, 112, 118, 118, 126, 126, 130, 130, 133, 133, 135, 135, 141, 141, 143, 143, 150, 150, 152, 152, 155, 155, 170, 170, 172, 172, 173, 173, 180, 180, 190, 190, 191, 191, 208, 208, 267, 267, 268, 268, 302, 302], "L": [49, 49, 50, 50, 58, 58, 61, 61, 64, 64, 67, 67, 71, 71, 74, 74, 79, 79, 83, 83, 89, 89, 99, 99, 100, 100, 106, 106, 110, 110, 117, 117, 122, 122, 125, 125, 129, 129, 131, 131, 132, 132, 138, 138, 143, 143, 146, 146, 154, 154, 158, 158, 166, 166, 171, 171, 175, 175, 183, 183, 190, 190, 191, 191, 208, 208, 267, 267, 268, 268, 302, 302]}, "dispersion_cm-1": {"(ζ, 0, 0)": {"ζ = 0": [0, 0, 0, 41, 49, 56, 56, 60, 60, 65, 65, 66, 66, 70, 76, 76, 76, 79, 85, 87, 88, 88, 88, 92, 93, 97, 97, 109, 114, 114, 115, 116, 118, 125, 125, 125, 126, 126, 127, 133, 133, 134, 134, 134, 139, 145, 145, 145, 146, 149, 151, 164, 170, 170, 170, 171, 174, 179, 182, 191, 192, 192, 192, 193, 205, 205, 262, 271, 271, 271, 295, 298], "ζ = 1/4*": [19, 19, 33, 41, 46, 55, 56, 58, 60, 60, 63, 67, 68, 69, 76, 77, 78, 80, 82, 83, 87, 88, 91, 92, 95, 99, 100, 105, 111, 113, 114, 115, 119, 121, 121, 125, 127, 128, 129, 132, 132, 134, 135, 137, 138, 143, 144, 146, 148, 150, 152, 163, 168, 169, 170, 172, 178, 181, 182, 190, 191, 192, 193, 193, 205, 205, 262, 269, 271, 272, 296, 298], "ζ = 1/2": [32, 32, 37, 39, 50, 53, 56, 58, 61, 61, 62, 65, 67, 71, 73, 76, 77, 79, 81, 82, 84, 88, 92, 94, 98, 100, 101, 104, 110, 110, 112, 113, 117, 120, 120, 126, 127, 129, 130, 131, 131, 132, 135, 136, 138, 142, 144, 148, 151, 152, 153, 163, 167, 168, 169, 172, 181, 181, 183, 189, 191, 192, 192, 193, 205, 205, 262, 268, 272, 273, 296, 297]}, "(ζ, ζ, 0)": {"ζ = 0": [0, 0, 0, 41, 49, 56, 56, 60, 60, 65, 65, 66, 66, 70, 76, 76, 76, 79, 85, 87, 88, 88, 88, 92, 93, 97, 97, 109, 114, 114, 115, 116, 118, 125, 125, 125, 126, 126, 127, 133, 133, 134, 134, 134, 139, 145, 145, 145, 146, 149, 151, 164, 170, 170, 170, 171, 174, 179, 182, 191, 192, 192, 192, 193, 205, 205, 262, 271, 271, 271, 295, 298], "ζ = 1/3*": [33, 39, 41, 41, 45, 45, 57, 57, 59, 64, 64, 69, 69, 70, 74, 74, 74, 76, 82, 84, 84, 85, 94, 94, 99, 102, 102, 103, 108, 108, 114, 114, 115, 121, 123, 123, 123, 129, 131, 131, 133, 134, 134, 136, 136, 142, 145, 150, 151, 151, 159, 159, 166, 168, 168, 176, 176, 181, 184, 190, 190, 192, 192, 192, 205, 205, 263, 270, 270, 273, 297, 297], "ζ = 1/2": [32, 32, 37, 39, 50, 53, 56, 58, 61, 61, 62, 65, 67, 71, 73, 76, 77, 79, 81, 82, 84, 88, 92, 94, 98, 100, 101, 104, 110, 110, 112, 113, 117, 120, 120, 126, 127, 129, 130, 131, 131, 132, 135, 136, 138, 142, 144, 148, 151, 152, 153, 163, 167, 168, 169, 172, 181, 181, 183, 189, 191, 192, 192, 193, 205, 205, 262, 268, 272, 273, 296, 297]}, "(0, 0, ζ)": {"ζ = 0": [0, 0, 0, 43, 49, 56, 56, 60, 60, 65, 65, 66, 66, 70, 76, 76, 76, 79, 85, 85, 88, 88, 89, 92, 92, 97, 97, 109, 114, 114, 115, 115, 118, 125, 125, 125, 126, 126, 132, 133, 133, 134, 134, 138, 145, 145, 145, 146, 149, 151, 151, 151, 170, 170, 171, 174, 174, 176, 179, 189, 192, 192, 192, 192, 205, 206, 262, 262, 271, 271, 298, 303], "ζ = 1/4*": [27, 28, 44, 52, 54, 55, 59, 61, 63, 64, 65, 67, 69, 71, 73, 76, 76, 78, 84, 84, 85, 89, 95, 95, 96, 101, 106, 106, 110, 112, 112, 114, 118, 122, 125, 126, 126, 127, 130, 130, 137, 138, 139, 139, 143, 145, 148, 148, 149, 151, 151, 155, 169, 169, 172, 173, 173, 176, 180, 184, 190, 191, 191, 192, 205, 208, 264, 264, 270, 270, 300, 303], "ζ = 1/2": [46, 46, 49, 49, 59, 59, 60, 60, 65, 65, 66, 66, 67, 67, 71, 71, 83, 83, 85, 85, 87, 87, 99, 99, 103, 103, 104, 104, 109, 109, 112, 112, 118, 118, 126, 126, 130, 130, 133, 133, 135, 135, 141, 141, 143, 143, 150, 150, 152, 152, 155, 155, 170, 170, 172, 172, 173, 173, 180, 180, 190, 190, 191, 191, 208, 208, 267, 267, 268, 268, 302, 302]}}, "density_of_states": {"bin_width_cm-1": 20, "percent_of_modes": [0, 2, 9, 14, 11, 11, 16, 10, 8, 9, 3, 0, 0, 6, 1, 1]}, "mean_frequency_cm-1": 132, "mean_frequency_by_element_cm-1": {"La": 104, "Au": 76, "Ge": 203, "Se": 141}, "debye_temperature_of_the_mean_frequency_K": 252, "widest_gap_cm-1": 54, "branch_groups": [{"branches": 64, "range_cm-1": [0, 193], "kinetic_energy_percent": {"Se": 59, "La": 28}}, {"branches": 2, "range_cm-1": [204, 208], "kinetic_energy_percent": {"Se": 98}}, {"branches": 4, "range_cm-1": [262, 273], "kinetic_energy_percent": {"Ge": 59, "Se": 40}}, {"branches": 2, "range_cm-1": [295, 303], "kinetic_energy_percent": {"Ge": 61, "Se": 38}}], "zero_point_energy_meV_per_atom": 24.5, "vibrational_free_energy_meV_per_atom": {"50 K": 24, "100 K": 18, "200 K": -7, "298 K": -43, "600 K": -197, "1000 K": -461}, "vibrational_entropy_J_per_K_mol_atoms": {"50 K": 5.7, "100 K": 15.8, "200 K": 30.4, "298 K": 39.8, "600 K": 56.8, "1000 K": 69.5}, "isochoric_heat_capacity_J_per_K_mol_atoms": {"50 K": 10.4, "100 K": 18.4, "200 K": 22.9, "298 K": 24.0, "600 K": 24.7, "1000 K": 24.9}, "isochoric_specific_heat_at_298_K_J_per_g_K": 0.232, "mean_on_site_force_constant_N_per_m": {"La": 101, "Au": 91, "Ge": 215, "Se": 106}, "rms_displacement_along_one_axis_at_298_K_Å": {"La": 0.091, "Au": 0.109, "Ge": 0.091, "Se": 0.095}, "rms_displacement_along_one_axis_at_0_K_Å": {"La": 0.037, "Au": 0.038, "Ge": 0.041, "Se": 0.043}, "rms_displacement_by_axis_at_298_K_Å": {"La": {"c": 0.092, "perpendicular to c": 0.091}, "Au": {"c": 0.113, "perpendicular to c": 0.107}, "Ge": {"c": 0.081, "perpendicular to c": 0.095}, "Se": {"c": 0.096, "perpendicular to c": 0.095}}}, "structure": {"cell": {"a": 10.788, "c": 6.163}, "sites": [["La", "6c", 0.1288, 0.3564, 0], ["Au", "2a", 0, 0, 0.0261], ["Ge", "2b", "1/3", "2/3", 0.4133], ["Se", "2b", "1/3", "2/3", 0.7911], ["Se", "6c", 0.0967, 0.2679, 0.5142], ["Se", "6c", 0.1025, 0.5812, 0.2606]], "relaxed_in": "r²SCAN+rVV10", "starting_structure": "a guess, made by putting other elements into another crystal's structure, and relaxing or resizing it with learned potentials"}, "ground_state": {"method": "r²SCAN+rVV10", "program": "dft", "energy_above_hull_meV_per_atom": 0, "magnetic_order": "none"}, "notes_on_the_results": {"notes": ["The zone's boundary is listed only where a wave doubles the cell. The softest mode there has 37% of its kinetic energy on Se, 31% on La and 30% on Au, and moves the atoms mostly perpendicular to c. Au moves furthest."]}, "run_times": {"this_property": ["r²SCAN+rVV10 single point, 109 runs: from 28 s (24 atoms, 72 k-points) to 6.5 min (48 atoms, 36 k-points) on 16 vCPUs, summing to 4.9 h.", "r²SCAN DFPT permittivity and Born charges with their ground state (24 atoms, 45 k-points, further k-points of its own for the field's response): 2.1 min on 16 vCPUs (Intel Xeon).", "phonopy, phonon spectrum and thermal properties from given force constants (24 atoms): 4 s on 4 vCPUs (AMD EPYC).", "phonopy, phonon density of states from given force constants (24 atoms): 2 s on 4 vCPUs (AMD EPYC).", "phonopy, phonon dispersion from given force constants (24 atoms): 1 s on 4 vCPUs (AMD EPYC).", "Together these used 79 vCPU-hours."]}}